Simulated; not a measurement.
{"series": "Diffusion of Pb along the Σ5 (210)[001] symmetric tilt boundary of metals", "what_changes": "the host", "about": "These values are gathered from the members' own records, and the series may have further members that aren't given here. A pair of members is compared in the methods that have both. The methods disagree on it if two put it in opposite orders, each by more than any stated margin, and it's otherwise too close to tell if one is within that margin. Signs are counted likewise. A percentage is null where the mean size is within the margin. Agreement between methods doesn't show that they're right.", "quantities": [{"quantity": "activation energy in the easiest direction, in eV", "methods_and_checks": ["r²SCAN forms and saddles in the DFT code, from a learned potential's search, with the other methods as single points on those structures, scaled to their own lattices. They're at 0 K, with one defect in a small periodic cell. Each activation energy counts from the lowest state in its own cell, so a boundary that binds the mover can have a higher one than the crystal and still carry more. H, B, C, N and O were made to travel only as interstitials. This sort missed its lab check, of activation energies in metals. Differences between guests in one metal were off by 0.41 eV, or 148% of their measured size. Differences between metals' self-diffusion were off by 0.50 eV, or 54% of their measured size. Most guests' measurements are of the triple product, which includes segregation, and were compared with the route's top over the guest in the perfect crystal. The median of three of our higher-energy boundaries stood for a polycrystal. Each was taken in its easiest direction, though a real polycrystal needs the harder ones too."], "members": [{"member": "Cu (fcc)", "note": "For Pb in place of Cu, with one Cu vacancy, at the boundary: its highest hop along [001] moves 5 atoms at once, by 8.9 Å in all, in a cell only 8.8 Å wide, so its barrier may depend on that width.", "r²SCAN": 1.53, "PBEsol": 1.64, "RPBE": 1.36}, {"member": "Rh (fcc)", "note": "For Pb in place of Rh, with one Rh vacancy, at the boundary: in this narrow cell it can travel through its periodic image, by a closed row of displaced atoms or by leaving a part of itself behind, which is no lone defect's route. Such forms, and the hops whose proposed paths do so, were set aside. ", "r²SCAN": 2.18, "PBEsol": 2.34, "RPBE": 2.01}, {"member": "Ir (fcc)", "note": "For Pb as an interstitial, or on a site beside an interstitial Ir atom, at the boundary: in this narrow cell it can travel through its periodic image, by a closed row of displaced atoms or by leaving a part of itself behind, which is no lone defect's route. Such forms, and the hops whose proposed paths do so, were set aside. ", "r²SCAN": 3.15, "PBEsol": 3.37, "RPBE": 2.91}], "agreement": {"margin": 0.05, "all methods": {"on_each_member's_sign": {"agree": 3, "disagree": 0}, "on_each_pair's_order": {"agree": 3, "disagree": 0}}, "PBEsol against r²SCAN": {"on_each_member's_sign": {"agree": 3, "disagree": 0}, "on_each_pair's_order": {"agree": 3, "disagree": 0}, "mean_difference": 0.163, "mean_absolute_difference_as_percent_of_the_mean_size": 7.1, "mean_absolute_difference_in_changes_between_members_as_percent_of_their_mean_size": 6.8}, "RPBE against r²SCAN": {"on_each_member's_sign": {"agree": 3, "disagree": 0}, "on_each_pair's_order": {"agree": 3, "disagree": 0}, "mean_difference": -0.193, "mean_absolute_difference_as_percent_of_the_mean_size": 8.5, "mean_absolute_difference_in_changes_between_members_as_percent_of_their_mean_size": 4.3}}}, {"quantity": "segregation energy of the lowest state, in eV (negative where it's bound)", "methods_and_checks": ["r²SCAN forms and saddles in the DFT code, from a learned potential's search, with the other methods as single points on those structures, scaled to their own lattices. They're at 0 K, with one defect in a small periodic cell. Each activation energy counts from the lowest state in its own cell, so a boundary that binds the mover can have a higher one than the crystal and still carry more. H, B, C, N and O were made to travel only as interstitials. This sort missed its lab check, of activation energies in metals. Differences between guests in one metal were off by 0.41 eV, or 148% of their measured size. Differences between metals' self-diffusion were off by 0.50 eV, or 54% of their measured size. Most guests' measurements are of the triple product, which includes segregation, and were compared with the route's top over the guest in the perfect crystal. The median of three of our higher-energy boundaries stood for a polycrystal. Each was taken in its easiest direction, though a real polycrystal needs the harder ones too."], "members": [{"member": "Cu (fcc)", "note": "For Pb in place of Cu, with one Cu vacancy, at the boundary: its highest hop along [001] moves 5 atoms at once, by 8.9 Å in all, in a cell only 8.8 Å wide, so its barrier may depend on that width.", "r²SCAN": -1.59, "PBEsol": -1.63, "RPBE": -1.44}, {"member": "Rh (fcc)", "note": "For Pb in place of Rh, with one Rh vacancy, at the boundary: in this narrow cell it can travel through its periodic image, by a closed row of displaced atoms or by leaving a part of itself behind, which is no lone defect's route. Such forms, and the hops whose proposed paths do so, were set aside. ", "r²SCAN": -1.13, "PBEsol": -1.2, "RPBE": -1.1}, {"member": "Ir (fcc)", "note": "For Pb as an interstitial, or on a site beside an interstitial Ir atom, at the boundary: in this narrow cell it can travel through its periodic image, by a closed row of displaced atoms or by leaving a part of itself behind, which is no lone defect's route. Such forms, and the hops whose proposed paths do so, were set aside. ", "r²SCAN": -1.98, "PBEsol": -2.0, "RPBE": -2.02}], "agreement": {"margin": 0.05, "all methods": {"on_each_member's_sign": {"agree": 3, "disagree": 0}, "on_each_pair's_order": {"agree": 3, "disagree": 0}}, "PBEsol against r²SCAN": {"on_each_member's_sign": {"agree": 3, "disagree": 0}, "on_each_pair's_order": {"agree": 3, "disagree": 0}, "mean_difference": -0.0433, "mean_absolute_difference_as_percent_of_the_mean_size": 2.8, "mean_absolute_difference_in_changes_between_members_as_percent_of_their_mean_size": 5.9}, "RPBE against r²SCAN": {"on_each_member's_sign": {"agree": 3, "disagree": 0}, "on_each_pair's_order": {"agree": 3, "disagree": 0}, "mean_difference": 0.0467, "mean_absolute_difference_as_percent_of_the_mean_size": 4.7, "mean_absolute_difference_in_changes_between_members_as_percent_of_their_mean_size": 22.4}}}, {"quantity": "activation energy in the easiest direction less the perfect crystal's, in eV", "methods_and_checks": ["r²SCAN forms and saddles in the DFT code, from a learned potential's search, with the other methods as single points on those structures, scaled to their own lattices. They're at 0 K, with one defect in a small periodic cell. Each activation energy counts from the lowest state in its own cell, so a boundary that binds the mover can have a higher one than the crystal and still carry more. H, B, C, N and O were made to travel only as interstitials. This sort missed its lab check, of activation energies in metals. Differences between guests in one metal were off by 0.41 eV, or 148% of their measured size. Differences between metals' self-diffusion were off by 0.50 eV, or 54% of their measured size. Most guests' measurements are of the triple product, which includes segregation, and were compared with the route's top over the guest in the perfect crystal. The median of three of our higher-energy boundaries stood for a polycrystal. Each was taken in its easiest direction, though a real polycrystal needs the harder ones too."], "members": [{"member": "Cu (fcc)", "note": "For Pb in place of Cu, with one Cu vacancy, at the boundary: its highest hop along [001] moves 5 atoms at once, by 8.9 Å in all, in a cell only 8.8 Å wide, so its barrier may depend on that width.", "r²SCAN": 0.01, "PBEsol": 0.01, "RPBE": 0.05}, {"member": "Rh (fcc)", "note": "For Pb in place of Rh, with one Rh vacancy, at the boundary: in this narrow cell it can travel through its periodic image, by a closed row of displaced atoms or by leaving a part of itself behind, which is no lone defect's route. Such forms, and the hops whose proposed paths do so, were set aside. ", "r²SCAN": -1.06, "PBEsol": -1.23, "RPBE": -0.99}, {"member": "Ir (fcc)", "note": "For Pb as an interstitial, or on a site beside an interstitial Ir atom, at the boundary: in this narrow cell it can travel through its periodic image, by a closed row of displaced atoms or by leaving a part of itself behind, which is no lone defect's route. Such forms, and the hops whose proposed paths do so, were set aside. ", "r²SCAN": -0.47, "PBEsol": -0.6, "RPBE": -0.47}], "agreement": {"margin": 0.05, "all methods": {"on_each_member's_sign": {"agree": 2, "disagree": 0, "too_close_to_tell": 1}, "on_each_pair's_order": {"agree": 3, "disagree": 0}}, "PBEsol against r²SCAN": {"on_each_member's_sign": {"agree": 2, "disagree": 0, "too_close_to_tell": 1}, "on_each_pair's_order": {"agree": 3, "disagree": 0}, "mean_difference": -0.1, "mean_absolute_difference_as_percent_of_the_mean_size": 19.5, "mean_absolute_difference_in_changes_between_members_as_percent_of_their_mean_size": 15.9}, "RPBE against r²SCAN": {"on_each_member's_sign": {"agree": 2, "disagree": 0, "too_close_to_tell": 1}, "on_each_pair's_order": {"agree": 3, "disagree": 0}, "mean_difference": 0.0367, "mean_absolute_difference_as_percent_of_the_mean_size": 7.1, "mean_absolute_difference_in_changes_between_members_as_percent_of_their_mean_size": 6.5}}}, {"quantity": "activation energy of that mover's dilute flux in the easiest direction less the perfect crystal's, in eV (with the segregation energy counted)", "methods_and_checks": ["r²SCAN forms and saddles in the DFT code, from a learned potential's search, with the other methods as single points on those structures, scaled to their own lattices. They're at 0 K, with one defect in a small periodic cell. Each activation energy counts from the lowest state in its own cell, so a boundary that binds the mover can have a higher one than the crystal and still carry more. H, B, C, N and O were made to travel only as interstitials. This sort missed its lab check, of activation energies in metals. Differences between guests in one metal were off by 0.41 eV, or 148% of their measured size. Differences between metals' self-diffusion were off by 0.50 eV, or 54% of their measured size. Most guests' measurements are of the triple product, which includes segregation, and were compared with the route's top over the guest in the perfect crystal. The median of three of our higher-energy boundaries stood for a polycrystal. Each was taken in its easiest direction, though a real polycrystal needs the harder ones too."], "members": [{"member": "Cu (fcc)", "note": "For Pb in place of Cu, with one Cu vacancy, at the boundary: its highest hop along [001] moves 5 atoms at once, by 8.9 Å in all, in a cell only 8.8 Å wide, so its barrier may depend on that width.", "r²SCAN": -1.58, "PBEsol": -1.61, "RPBE": -1.38}, {"member": "Rh (fcc)", "note": "For Pb in place of Rh, with one Rh vacancy, at the boundary: in this narrow cell it can travel through its periodic image, by a closed row of displaced atoms or by leaving a part of itself behind, which is no lone defect's route. Such forms, and the hops whose proposed paths do so, were set aside. ", "r²SCAN": -2.19, "PBEsol": -2.43, "RPBE": -2.09}, {"member": "Ir (fcc)", "note": "For Pb as an interstitial, or on a site beside an interstitial Ir atom, at the boundary: in this narrow cell it can travel through its periodic image, by a closed row of displaced atoms or by leaving a part of itself behind, which is no lone defect's route. Such forms, and the hops whose proposed paths do so, were set aside. ", "r²SCAN": -2.46, "PBEsol": -2.6, "RPBE": -2.49}], "agreement": {"margin": 0.05, "all methods": {"on_each_member's_sign": {"agree": 3, "disagree": 0}, "on_each_pair's_order": {"agree": 3, "disagree": 0}}, "PBEsol against r²SCAN": {"on_each_member's_sign": {"agree": 3, "disagree": 0}, "on_each_pair's_order": {"agree": 3, "disagree": 0}, "mean_difference": -0.137, "mean_absolute_difference_as_percent_of_the_mean_size": 6.6, "mean_absolute_difference_in_changes_between_members_as_percent_of_their_mean_size": 23.9}, "RPBE against r²SCAN": {"on_each_member's_sign": {"agree": 3, "disagree": 0}, "on_each_pair's_order": {"agree": 3, "disagree": 0}, "mean_difference": 0.09, "mean_absolute_difference_as_percent_of_the_mean_size": 5.3, "mean_absolute_difference_in_changes_between_members_as_percent_of_their_mean_size": 26.1}}}]}